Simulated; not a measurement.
{"formula": "Mg2As2O5", "space_group": "P-1", "property": "orbital make-up of the electronic states", "method": {"name": "r²SCAN, with Löwdin's projections of the states", "program": "our DFT code", "known_error": "In our tests on 61 crystals, our DFT code and VASP agreed within 0.05 eV on a centre and 1 point on a share nine times in ten, but another choice of orbitals often changes a share by 10 to 60% of itself, and typically moves a centre by 0.1 eV, or by 0.3 for an early metal's d and 0.7 for a metal's p."}, "notes": ["Our DFT code projects the states on free atoms' orbitals, made orthogonal by Löwdin's method, and our own script averages over energy, so counts and shares are approximate.", "A shell's centre is the mean energy of the middle 80% of its filled states, over all its element's atoms, and its marks are the means around their 10% and 90% points. Its count includes its share of the bonds, so a formally empty shell has one too.", "What a shell has below the lowest energy that is counted, as in the 2s bands of N, O and F, is left out, so its count can be short.", "Energies are from the valence-band top, and states are counted down to −12 eV, or −17 for As 4s. A shell may have gaps between its marks, so its centre is a mean and needn't be a level. Weight in a distant band can pull a mark far out, and the centre too.", "The shares of the highest filled and the lowest empty state are means over any states that are degenerate with them. Those within 0.3 eV can differ, since a flatter band nearby can outweigh that state.", "The rest of the states lies in shells that aren't named, such as most elements' outer s, or in no orbital, as between the atoms. Most metals' empty p shells aren't projected on, so their neighbours' counts and shares take in part of that weight.", "The remaining notes are on the crystal's structure and ground state.", "The gap in r²SCAN is typically 20 to 30% too narrow, by our tests."], "structure": {"cell": {"a": 6.22, "b": 9.055, "c": 9.217, "alpha": 68.06, "beta": 82.18, "gamma": 79.68}, "sites": [["Mg", "2i", 0.1, 0.4102, 0.1546], ["Mg", "2i", 0.1692, 0.7469, 0.5324], ["Mg", "2i", 0.3433, 0.0923, 0.3711], ["Mg", "2i", 0.3945, 0.6041, 0.8504], ["As", "2i", 0.1149, 0.9637, 0.7506], ["As", "2i", 0.2346, 0.7232, 0.1677], ["As", "2i", 0.2773, 0.2163, 0.9833], ["As", "2i", 0.2914, 0.3879, 0.4892], ["O", "2i", 0.1185, 0.7569, 0.772], ["O", "2i", 0.1199, 0.9576, 0.3616], ["O", "2i", 0.1278, 0.3216, 0.3892], ["O", "2i", 0.1735, 0.4271, 0.9109], ["O", "2i", 0.2283, 0.6096, 0.3799], ["O", "2i", 0.3265, 0.5641, 0.0969], ["O", "2i", 0.334, 0.0047, 0.6049], ["O", "2i", 0.3856, 0.2364, 0.1448], ["O", "2i", 0.4632, 0.6546, 0.6127], ["O", "2i", 0.4879, 0.7955, 0.1491]], "relaxed_in": "r²SCAN", "starting_structure": "a guess, made by putting other elements into another crystal's structure, and relaxing or resizing it with learned potentials"}, "values": {"filled_shells": {"As 4s": {"electrons_per_atom": 1.3, "centre_eV": -7.11, "lower_mark_eV": -11.1, "upper_mark_eV": -0.7}, "As 4p": {"electrons_per_atom": 1.7, "centre_eV": -4.13, "lower_mark_eV": -6.5, "upper_mark_eV": -0.8}, "O 2p": {"electrons_per_atom": 5.2, "centre_eV": -3.48, "lower_mark_eV": -6.9, "upper_mark_eV": -1.5}}, "shares_within_0.3_eV_of_the_valence_band_top_percent": {"O 2p": 56, "As 4p": 21, "As 4s": 19, "the rest": 3}, "shares_within_0.3_eV_of_the_conduction_band_bottom_percent": {"As 4p": 62, "O 2p": 16, "As 4s": 1, "the rest": 20}, "shares_of_the_highest_filled_state_percent": {"O 2p": 55, "As 4p": 23, "As 4s": 20, "the rest": 3}, "shares_of_the_lowest_empty_state_percent": {"As 4p": 63, "O 2p": 18, "As 4s": 1, "the rest": 18}}, "ground_state": {"method": "r²SCAN", "program": "our DFT code", "energy_above_hull_meV_per_atom": 0, "magnetic_order": "none"}, "run_times": {"this_property": ["Our DFT code, r²SCAN single point with density of states (36 atoms, 36 k-points, 441-point k-mesh for the density of states): 1.8 min on 16 vCPUs (AMD EPYC)."]}}